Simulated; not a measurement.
{"formula": "Fr3Cl2F", "space_group": "P-3m1", "property": "effective masses", "method": {"name": "r²SCAN+rVV10 without spin–orbit coupling or phonons, as the bare bands' conductivity masses, averaged over each edge's carriers at 300 K", "program": "The DFT code and BoltzTraP2 26.3.1"}, "notes": ["A carrier's mass is the harmonic mean over directions.", "The distance to the next band is the least at one k-point, among the states within 0.1 eV of the edge.", "Spin–orbit coupling on its heavy atoms can change the masses markedly.", "The remaining notes are on the crystal's structure and ground state.", "Nearly all the compounds of Fr from which the hull is built are copies of like elements' compounds, so a missing competing phase is likelier than usual.", "The gap of a halide in r²SCAN+rVV10 is typically 25 to 35% too narrow, by our tests.", "With spin–orbit coupling a gap in r²SCAN+rVV10 is usually too narrow, so it needn't be nearer the real one than the gap without."], "caution": "Some of these results are doubtful; see the notes after them.", "structure": {"cell": {"a": 4.669, "c": 12.036}, "sites": [["Fr", "1a", 0, 0, 0], ["Fr", "2d", "1/3", "2/3", 0.3687], ["Cl", "2d", "1/3", "2/3", 0.8154], ["F", "1b", 0, 0, 0.5]], "relaxed_in": "r²SCAN+rVV10", "starting_structure": "a guess, made by putting other elements into another crystal's structure, with its cell estimated from like compounds, by learned potentials and a fit to DFT's volumes"}, "values": {"electron_mass_mₑ": 0.35, "electron_masses_by_direction_mₑ": {"in the ab plane": 0.35, "along c": 0.36}, "electron_density_of_states_mass_mₑ": 0.35, "effective_density_of_conduction_states_at_300_K_per_cm3": 5.1e+18, "conduction_bottom_at": "Γ", "distance_to_the_next_conduction_band_eV": 1.19, "hole_mass_mₑ": 4.3, "hole_masses_by_direction_mₑ": {"in the ab plane": 4.4, "along c": 4.2}, "hole_density_of_states_mass_mₑ": 13, "effective_density_of_valence_states_at_300_K_per_cm3": 1.2e+21, "valence_top_at": "M", "distance_to_the_next_valence_band_eV": 0.0}, "ground_state": {"method": "r²SCAN+rVV10", "program": "dft", "energy_above_hull_meV_per_atom": 52, "magnetic_order": "none"}, "notes_on_the_results": {"on_the_method": {"known_error": "We have no test on bands as narrow as its holes', whose masses depend strongly on the functional, and whose real carriers often hop as small polarons, while in our tests the electrons' masses of 12 semiconductors were 8% off HSE06's."}}, "run_times": {"this_property": ["r²SCAN+rVV10 single point with band energies, 2 runs (6 atoms, 50 k-points): 19 s (bands at 22 k-points) and 21 s (bands at 31 k-points) on 4 vCPUs (Intel Xeon).", "r²SCAN+rVV10 single point with band energies, 4 runs (6 atoms, 50 k-points): from 13 s to 23 s (both of those: bands at 320 k-points) on 16 vCPUs (Intel Xeon), summing to 64 s.", "BoltzTraP2, band interpolation and Boltzmann transport (6 atoms, 7 bands, 478 irreducible k-points): 16 s on 4 vCPUs (Intel Xeon).", "Together these used 21 vCPU-minutes."]}}